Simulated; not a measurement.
{"formula": "Y4Si7", "space_group": "Pmm2", "property": "plasma frequency and Fermi velocity", "method": {"name": "r²SCAN", "program": "The DFT code and BoltzTraP2 26.3.1", "known_error": "In our tests on 28 metals, its plasma frequencies missed the measured ones by 13% in the median and were mostly too high, most of all in the magnets Fe and FeSn, at 1.7 and 2.6 times the measured."}, "notes": ["BoltzTraP2 interpolated the bands from 1100 irreducible k-points. The sums over the Fermi surface are at 300 K, without spin–orbit coupling. The plasma frequency is Drude's, unscreened. All electrons are taken to have one mean free path λ, which isn't calculated. Correlations that make electrons heavier are left out."], "caution": "The crystal's structure or ground state is in some doubt; see the notes after the results.", "structure": {"cell": {"a": 3.987, "b": 4.088, "c": 13.568}, "sites": [["Y", "1a", 0, 0, 0], ["Y", "1b", 0, 0.5, 0.2508], ["Y", "1c", 0.5, 0, 0.7536], ["Y", "1d", 0.5, 0.5, 0.4988], ["Si", "1a", 0, 0, 0.4146], ["Si", "1a", 0, 0, 0.5854], ["Si", "1b", 0, 0.5, 0.6673], ["Si", "1b", 0, 0.5, 0.8397], ["Si", "1c", 0.5, 0, 0.1579], ["Si", "1c", 0.5, 0, 0.3263], ["Si", "1d", 0.5, 0.5, 0.9368]], "relaxed_in": "r²SCAN", "starting_structure": "a guess, made by putting other elements into another crystal's structure, and relaxing or resizing it with learned potentials"}, "values": {"plasma_frequency_eV": 3.22, "rms_fermi_velocity_1e5_m_per_s": 4.55, "resistivity_times_mean_free_path_1e-16_ohm_m2": 23.0, "lowest_plasma_frequency_eV": 2.37, "highest_plasma_frequency_eV": 3.67, "resistivity_times_mean_free_path_along_best_axis_1e-16_ohm_m2": 17.9, "resistivity_times_mean_free_path_along_worst_axis_1e-16_ohm_m2": 40.1}, "ground_state": {"method": "r²SCAN", "program": "dft", "energy_above_hull_meV_per_atom": 81, "magnetic_order": "none"}, "notes_on_the_results": {"notes": ["The plasma frequency is 3.67 eV along a, 3.47 along b and 2.37 along c, with a root mean square of 3.22. On their own k-mesh, these sums have 0.39 states per eV and atom at the Fermi level.", "The resistivity times λ is 17.9 × 10⁻¹⁶ Ω m² along a, 20.2 along b and 40.1 along c, with a harmonic mean of 23.0.", "The remaining notes are on the crystal's structure and ground state.", "Another structure of this formula, one built by analogy with a form of Tb₄Si₇, in space group C2/m, lies 12 meV per atom below the crystal."]}, "run_times": {"this_property": ["r²SCAN single point with band energies, 7 runs (11 atoms, 196 k-points): from 11 s (bands at 78 k-points) to 36 s (bands at 1,100 k-points) on 16 vCPUs (AMD EPYC), summing to 2.2 min.", "BoltzTraP2, band interpolation and Boltzmann transport, 4 runs (11 atoms, 5 bands): from 3 s (78 irreducible k-points) to 11 s (1,100 irreducible k-points) on 4 vCPUs (AMD EPYC), summing to 26 s.", "Together these used 37 vCPU-minutes."]}}